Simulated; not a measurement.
{"series": "Wet etching by H₃O⁺ (hydrolysis), with 6 further water molecules: Si(OH)₃ bound to another Si through O", "what_changes": "the group that leaves", "about": "These values are gathered from the members' own records, and the series may have further members that aren't given here. A pair of members is compared in the methods that have both. The methods disagree on it if two put it in opposite orders, each by more than any stated margin, and it's otherwise too close to tell if one is within that margin. Signs are counted likewise. A percentage is null where the mean size is within the margin. Agreement between methods doesn't show that they're right.", "quantities": [{"quantity": "the free-energy barrier at 25 °C, in kJ/mol, as the largest rise from the separate reactants, their complex or an intermediate", "methods_and_checks": ["Each cluster is a free molecule, whose name gives the bond that breaks after a dash, or as atoms 1 and 2 of its SMILES, and one step's rate isn't a film's etch rate. The functionals' values are def2-TZVPD single points by PySCF 2.15.1, in SMD water unless another continuum is named, on B3LYP-D4's structures, which a learned potential proposed, and with B3LYP-D4's vibrations. Any CCSD(T) is Psi4 1.11's DLPNO, with MP2's correction to the basis limit and ωB97M-V's solvation. The separate reactants are the cluster alone, and the etchant with its waters, each at 1 mol/L but for water, which is pure. Every method's barrier is along the path whose top is the lowest found by ωB97M-V, though it may start from a minimum beside that path, and every method's highest free energy is on that same path, which needn't be the lowest by the other methods. These calculations missed their check against measurements. ωB97M-V's barriers are 13 kJ/mol (17%) off on average for molecules in water, and order 49 of 53 clearly different pairs rightly, but its differences are about as far off as the measured ones are large. Against films' etch rates it's 27 kJ/mol (30%) off for Si, Ge and their compounds, and 44 (54%) too low for metals' oxides. It orders only 24 of 35 clear pairs of films rightly, and wrongly makes nitride faster than silica in dilute HF, and Ge slower than Si in H₂O₂.", "H₃O⁺ has to stay beside the bond, and one of its own few waters attacks, so its barrier is probably higher than in a bath. ", "Water's own path also runs in such a bath, so a barrier above water's doesn't mean that this etchant slows the step."], "members": [{"member": "Si(OH)₃–OSiH₃", "note": "Associative.", "PBE0-D3(BJ)": 75.1, "r²SCAN-D4": 67.3, "LC-ωPBE-D3(BJ)": 77.9, "ωB97M-V in C-PCM": 79.4}, {"member": "Si(OH)₃–OSi(OH)₃", "note": "Associative. Its record lists a doubt.", "PBE0-D3(BJ)": 79.1, "r²SCAN-D4": 70.9, "LC-ωPBE-D3(BJ)": 83.6, "ωB97M-V in C-PCM": 83.6}]}, {"quantity": "the path's highest free energy above the separate reactants at 25 °C, in kJ/mol", "methods_and_checks": ["Each cluster is a free molecule, whose name gives the bond that breaks after a dash, or as atoms 1 and 2 of its SMILES, and one step's rate isn't a film's etch rate. The functionals' values are def2-TZVPD single points by PySCF 2.15.1, in SMD water unless another continuum is named, on B3LYP-D4's structures, which a learned potential proposed, and with B3LYP-D4's vibrations. Any CCSD(T) is Psi4 1.11's DLPNO, with MP2's correction to the basis limit and ωB97M-V's solvation. The separate reactants are the cluster alone, and the etchant with its waters, each at 1 mol/L but for water, which is pure. Every method's barrier is along the path whose top is the lowest found by ωB97M-V, though it may start from a minimum beside that path, and every method's highest free energy is on that same path, which needn't be the lowest by the other methods. These calculations missed their check against measurements. ωB97M-V's barriers are 13 kJ/mol (17%) off on average for molecules in water, and order 49 of 53 clearly different pairs rightly, but its differences are about as far off as the measured ones are large. Against films' etch rates it's 27 kJ/mol (30%) off for Si, Ge and their compounds, and 44 (54%) too low for metals' oxides. It orders only 24 of 35 clear pairs of films rightly, and wrongly makes nitride faster than silica in dilute HF, and Ge slower than Si in H₂O₂.", "H₃O⁺ has to stay beside the bond, and one of its own few waters attacks, so its barrier is probably higher than in a bath. ", "Water's own path also runs in such a bath, so a barrier above water's doesn't mean that this etchant slows the step."], "members": [{"member": "Si(OH)₃–OSiH₃", "PBE0-D3(BJ)": 75.1, "r²SCAN-D4": 67.3, "LC-ωPBE-D3(BJ)": 77.9, "ωB97M-V in C-PCM": 79.4}, {"member": "Si(OH)₃–OSi(OH)₃", "PBE0-D3(BJ)": 79.1, "r²SCAN-D4": 70.9, "LC-ωPBE-D3(BJ)": 83.6, "ωB97M-V in C-PCM": 83.6}]}]}